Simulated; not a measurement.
{"formula": "Sc3MnGa5", "space_group": "Amm2", "property": "magnetic ground state among collinear orders", "method": {"name": "r²SCAN", "program": "dft", "known_error": "On metals of V to Ni other than oxides and halides in our tests, it told rightly whether a magnet has a net moment or is an antiferromagnet in 82 of 96, made strong magnets' net moments 14% too large on average, and gave moments to 13 of 22 that have no magnetic order. Its competing phases and elements may have used any of our builds. Put on one zero, their energies agreed within 0.13 meV per atom in nine of ten, but about one magnetic run in fifty ended in another state."}, "notes": ["The moments are spins alone, and a site's is that within a sphere whose radius is about 0.4 of its atom's shortest bond.", "A label such as Sc1 counts that element's sites, in the structure's order.", "Plain r²SCAN's moments in the antiferromagnetic metals that we tested were about right where the measured ones are large, but 1 to 2 μB too high where those are about 2 μB or less. Plain r²SCAN also gives moments, small or large, to many metals that have no magnetic order."], "caution": "Some of these results are doubtful; see the notes after them.", "structure": {"cell": {"a": 4.087, "b": 11.925, "c": 6.528}, "sites": [["Sc", "2a", 0, 0, 0], ["Sc", "4d", 0, 0.2105, 0.3575], ["Mn", "2b", 0.5, 0, 0.3305], ["Ga", "2a", 0, 0, 0.5594], ["Ga", "4e", 0.5, 0.1325, 0.6723], ["Ga", "4e", 0.5, 0.1582, 0.0668]], "relaxed_in": "r²SCAN", "starting_structure": "a guess, made by putting other elements into another crystal's structure, and relaxing or resizing it with learned potentials"}, "values": {"magnetic_order": "antiferromagnetic", "kind_of_order_is_decided_in_this_method": false, "net_moment_μB_per_formula_unit": 0.0, "site_moments_μB": {"Sc1": [0.1, -0.1], "Sc2": [0.09, -0.09, 0.05, -0.05], "Mn": [3.46, -3.46], "Ga2": [0.03, -0.03], "Ga3": [0.03, -0.03]}, "list_of_orders": [{"order": "the ground state's order (spins opposed in none of the Mn–Mn pairs at 4.11 Å, all at 6.49 Å and half at 6.78 Å)", "energy_meV_per_magnetic_atom": -0.4}, {"order": "parallel spins", "energy_meV_per_magnetic_atom": 0}, {"order": "spins opposed in none of the Mn–Mn pairs at 4.11 Å, none at 6.49 Å and all at 6.78 Å", "energy_meV_per_magnetic_atom": 3.8}, {"order": "spins opposed in none of the Mn–Mn pairs at 4.11 Å, half at 6.49 Å and 3/4 at 6.78 Å", "energy_meV_per_magnetic_atom": 6.6}, {"order": "spins opposed in all of the Mn–Mn pairs at 4.11 Å, none at 6.49 Å and all at 6.78 Å", "energy_meV_per_magnetic_atom": 23}]}, "ground_state": {"method": "r²SCAN", "program": "dft", "energy_above_hull_meV_per_atom": 19}, "notes_on_the_results": {"notes": ["By their coarse meshes of k-points, the list's energies can be several meV off.", "The magnetic order is undecided, since the lowest states are too close to rank with confidence. One of them has a net moment of 3.1 μB per formula unit, and the values are for another. Spins are parallel out to 4.09 Å, and opposed in all of the Mn–Mn pairs at 6.53 Å and in half at 6.80 Å. The spins form alternating (011) layers, 5.7 Å apart.", "This is the lowest state found from eight collinear starts. The list's distances and energies, per Mn, are from rougher runs with fewer k-points, on the structure relaxed from parallel spins. With the two compared states relaxed and with the full k-points, this state lies 1.7 meV per Mn below parallel spins. The list leaves out further states, from +19.9 up."]}}